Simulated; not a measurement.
{"material": "Fm-3m Rh(110) on P-3m1 Cs₂PtC₂(10-10)", "family": "metals on semiconductors and insulators", "design": {"substrate": "Cs2PtC2", "film": "Rh", "fit": 1}, "method": "One abrupt interface between two stoichiometric slabs in vacuum, at 0 K, with the film strained to the substrate. Indices are on the axes of each space group's standard setting. Each crystal was relaxed beforehand in r²SCAN+rVV10 in VASP. The learned potential PET-MAD ranked its faces and endings, and with D3 chose the arrangement, and but for magnetic metals and some other magnets set the film's thinning and inner displacements and each slab's far face, which DFT holds as they are. r²SCAN+rVV10 in our DFT code (PAW, 480 eV, dipole correction) relaxed up to 6 Å on each side of the interface, and the same atoms of each slab alone, for up to three pairs of endings. The values are those of the pair with the highest work of separation less the cost of its two cuts, which is the potential's less what the bare slabs gain in DFT. Band edges are those of the unstrained bulk crystals in HSE06, plus any spin–orbit shift from r²SCAN in VASP, lined up by the atoms' potentials in each slab's middle, and followed to the interface along any field there.", "check_against_measurements": {"summary": "The barriers were compared with published measurements on 249 pairs, whatever face was measured and with a pair's two barriers related by its measured gap, and were 0.45 eV off for electrons and 0.53 for holes (root mean square), with the largest misses on wide gaps. Their differences between two substrates under one metal beat predicting none, though for electrons only narrowly without the gaps of over 5 eV, but those between two metals on one substrate didn't: they were 0.44 eV off against 0.38, though 70% of those measured at 0.2 eV or more had the right sign. The works were compared with those of 62 pairs, mostly from liquid drops on ceramics or glass and then raised by 28% (the median by which the solid metals' calculated surface energies exceed their liquids' measured surface tensions), and were 0.76 J/m² too high on average, most of all on nitrides, SiC and diamond, and their differences were worse than predicting none (1.04 against 0.54 J/m²). The dipole is unchecked. Where two metals' barriers were calculated to differ by 0.65 eV or more, the measured difference was typically a third of that, so a ranking of metals is the calculation's, and may not hold in real contacts. The 25 electron barriers that were calculated at 0.6 eV or less, with 1.5 eV or more for holes, were 0.5 eV too low on average. About a fifth of the library was added after this comparison: most of its magnets, ordered alloys and semimetals, every crystal of over 24 atoms, and those with Pr, Nd or a noble gas. Eleven electron barriers with those metals, seven of them Cr's, were then 0.77 eV off, or 0.43 without Cr on BN, which was 2.2 eV too low. Three more were stopped unfinished.", "properties": {"electron barrier": {"bar": "missed, with an error in a change of substrate of 0.63 eV, against a bar of 0.40 and 1.31 for predicting no change", "least_change_taken_as_resolved": "0.65 eV"}, "hole barrier": {"bar": "missed, with an error in a change of substrate of 0.80 eV, against a bar of 0.40 and 1.71 for predicting no change", "least_change_taken_as_resolved": "0.8 eV"}}, "failed": {"a barrier's change between two metals on one substrate": "an error of 0.44 eV, against a bar of 0.40 and 0.38 for predicting no change", "work of separation": "an error in a change of 1.04 J/m², against a bar of 0.45 and 0.54 for predicting no change"}}, "known_limit": "Against measurements of liquid metals on crystals with a gap, this method's works of separation did worse than predicting no change. They are those of ideal, clean faces, and can be many times the measured ones, above all on diamond, SiC and nitrides.", "warnings": ["Nothing tests how far the two crystals would react in time, or whether this interface could be grown. Other faces, endings or oxygen contents can give very different values."], "caution": "Some of these results are doubtful; see the notes after them.", "substrate": {"formula": "Cs2PtC2", "space_group": "P-3m1", "lattice_lengths_A": [5.638, 5.638, 5.199], "face": "(10-10)", "cells_in_the_ending": 1, "outer_planes_before_relaxing": "Cs, PtC₂ at 1.6 Å", "on_the_relaxed_bare_face": "each element's outermost atom lies at a depth of 0.0 Å for Cs, 1.5 Å for C and 1.5 Å for Pt", "hse06_gap_eV": 1.51, "r2scan_rvv10_gap_without_spin_orbit_coupling_eV": 1.31, "spin_orbit_coupling_included": true, "bare_ionisation_energy_eV": 1.82, "bare_electron_affinity_eV": 0.3}, "film": {"formula": "Rh", "space_group": "Fm-3m", "lattice_lengths_A": [3.795, 3.795, 3.795], "face": "(110)", "cells_in_the_ending": 1, "outer_planes_before_relaxing": "Rh, Rh at 1.3 Å, Rh at 2.7 Å", "note": "The lattice lengths are the unstrained crystal's, and the bare levels the strained film's.", "bare_work_function_eV": 4.65}, "fit": "6 cells of Rh(110) on 2 of Cs₂PtC₂(10-10), with [1-10] along [0001], in 58.6 Å² and 104 atoms; the film is strained by −0.9% and −3.1% in the plane and +1.5% along its normal", "values": {"electron_barrier_eV": 1.48, "hole_barrier_eV": 0.04, "work_of_separation_J_per_m2": 0.54, "shortest_distance_across_A": 3.11, "interface_dipole_eV": 2.87}, "standard_errors": {"electron_barrier_eV": 0.2, "hole_barrier_eV": 0.2, "interface_dipole_eV": 0.2}, "definitions": {"electron_barrier_eV": "The substrate's conduction edge less the Fermi level.", "hole_barrier_eV": "The Fermi level less the substrate's valence edge.", "work_of_separation_J_per_m2": "The energy to part the interface into two relaxed slabs, with the film still strained.", "shortest_distance_across_A": "The shortest distance between an atom of the substrate and one of the film.", "interface_dipole_eV": "How far joining raises the film's levels against the substrate's, from where a common vacuum level puts them.", "standard_errors": "Rough allowances for tied endings, a field in a slab, charge in r²SCAN's bands or a semimetal's gap on the k-mesh. They aren't statistical, and leave out the method's own error."}, "search": ["the learned potential PET-MAD, with D3's dispersion, relaxed 32 placings, and has a work of separation of 0.63 J/m² for this one", "Cs₂PtC₂ ends, before relaxing and in one cell of its face, in Cs, PtC₂ at 1.6 Å"], "other_endings": [], "bonding": "shortest distance across 3.11 Å (Rh–Cs, the film's atom first); contacts within 1.17 times their covalent radii and 0.7 Å of both atoms' shortest: Rh–Cs 3.4 per nm² at 3.11–3.12 Å", "structure": {"cell_A": [[5.199, 0.0, 0.0], [0.0, 11.276, 0.0], [0.0, 0.0, 50.4]], "symbols": "Cs Pt C C Cs Cs Pt C C Cs Cs Pt C C Cs Cs Pt C C Cs Cs Pt C C Cs Cs Pt C C Cs Cs Pt C C Cs Cs Pt C C Cs Cs Pt C C Cs Cs Pt C C Cs Rh Rh Rh Rh Rh Rh Rh Rh Rh Rh Rh Rh Rh Rh Rh Rh Rh Rh Rh Rh Rh Rh Rh Rh Rh Rh Rh Rh Rh Rh Rh Rh Rh Rh Rh Rh Rh Rh Rh Rh Rh Rh Rh Rh Rh Rh Rh Rh Rh Rh Rh Rh Rh Rh", "substrate_atoms": 50, "positions_from_the_learned_potential_A": [[3.61, 2.84, 7.01], [0.29, 0.01, 8.57], [3.52, 0.01, 8.6], [2.26, 0.01, 8.58], [1.43, 2.82, 10.26], [3.76, 5.64, 11.83], [0.0, 2.82, 13.46], [3.23, 2.82, 13.46], [1.96, 2.82, 13.46], [1.44, 0.0, 15.08], [3.76, 2.82, 16.71], [0.0, 0.0, 18.34], [3.23, 0.0, 18.34], [1.96, 0.0, 18.34], [1.44, 2.82, 19.97], [3.76, 5.64, 21.59], [0.0, 2.82, 23.22], [3.23, 2.82, 23.22], [1.96, 2.82, 23.22], [1.49, 11.27, 24.85], [3.75, 2.84, 26.58], [0.01, 11.26, 27.98], [3.25, 11.26, 28.01], [1.98, 11.26, 27.99], [1.38, 2.61, 29.95], [3.61, 8.48, 7.01], [0.29, 5.65, 8.57], [3.52, 5.65, 8.6], [2.26, 5.65, 8.58], [1.43, 8.46, 10.26], [3.76, 11.28, 11.83], [0.0, 8.46, 13.46], [3.23, 8.46, 13.46], [1.96, 8.46, 13.46], [1.44, 5.64, 15.08], [3.76, 8.46, 16.71], [0.0, 5.64, 18.34], [3.23, 5.64, 18.34], [1.96, 5.64, 18.34], [1.44, 8.46, 19.97], [3.76, 11.28, 21.59], [0.0, 8.46, 23.22], [3.23, 8.46, 23.22], [1.96, 8.46, 23.22], [1.45, 5.63, 24.91], [3.75, 8.41, 26.58], [0.04, 5.62, 28.11], [3.28, 5.62, 28.12], [2.01, 5.62, 28.11], [1.4, 8.62, 29.95], [4.07, 7.48, 43.39], [0.17, 5.61, 42.15], [1.47, 7.49, 40.78], [0.17, 5.61, 39.4], [4.07, 7.49, 38.09], [0.17, 5.61, 36.76], [4.07, 7.5, 35.39], [0.16, 5.61, 34.05], [4.07, 7.46, 32.77], [4.07, 3.73, 43.39], [0.17, 1.85, 42.15], [1.47, 3.73, 40.78], [0.17, 1.85, 39.4], [4.07, 3.73, 38.09], [0.17, 1.84, 36.75], [4.07, 3.71, 35.38], [0.17, 1.85, 33.98], [4.07, 3.75, 32.77], [4.07, 11.24, 43.39], [0.17, 9.37, 42.15], [1.47, 11.25, 40.78], [0.17, 9.37, 39.4], [4.07, 11.25, 38.09], [0.17, 9.38, 36.75], [4.07, 11.25, 35.35], [0.17, 9.36, 33.98], [4.07, 11.24, 32.73], [1.47, 7.48, 43.39], [2.77, 5.61, 42.15], [4.07, 7.49, 40.78], [2.77, 5.61, 39.4], [1.47, 7.49, 38.09], [2.77, 5.61, 36.76], [1.47, 7.5, 35.4], [2.78, 5.61, 34.05], [1.47, 7.44, 32.8], [1.47, 3.73, 43.39], [2.77, 1.85, 42.15], [4.07, 3.73, 40.78], [2.77, 1.85, 39.4], [1.47, 3.73, 38.09], [2.77, 1.84, 36.75], [1.47, 3.72, 35.4], [2.77, 1.85, 33.98], [1.47, 3.77, 32.8], [1.47, 11.24, 43.39], [2.77, 9.37, 42.15], [4.07, 11.25, 40.78], [2.77, 9.37, 39.4], [1.47, 11.25, 38.09], [2.77, 9.38, 36.75], [1.47, 11.25, 35.36], [2.77, 9.36, 33.98], [1.47, 11.24, 32.76]], "relaxed_positions_A": [[3.61, 2.84, 7.01], [0.29, 0.01, 8.57], [3.52, 0.01, 8.6], [2.26, 0.01, 8.58], [1.43, 2.82, 10.26], [3.76, 5.64, 11.83], [0.0, 2.82, 13.46], [3.23, 2.82, 13.46], [1.96, 2.82, 13.46], [1.44, 0.0, 15.08], [3.76, 2.82, 16.71], [0.0, 0.0, 18.34], [3.23, 0.0, 18.34], [1.96, 0.0, 18.34], [1.44, 2.82, 19.97], [3.76, 5.64, 21.59], [0.0, 2.82, 23.22], [3.23, 2.82, 23.22], [1.96, 2.82, 23.22], [1.46, 11.27, 24.84], [3.75, 2.82, 26.52], [-0.04, 11.27, 28.08], [3.2, 11.27, 28.09], [1.93, 11.27, 28.07], [1.49, 2.68, 29.86], [3.61, 8.48, 7.01], [0.29, 5.65, 8.57], [3.52, 5.65, 8.6], [2.26, 5.65, 8.58], [1.43, 8.46, 10.26], [3.76, 11.28, 11.83], [0.0, 8.46, 13.46], [3.23, 8.46, 13.46], [1.96, 8.46, 13.46], [1.44, 5.64, 15.08], [3.76, 8.46, 16.71], [0.0, 5.64, 18.34], [3.23, 5.64, 18.34], [1.96, 5.64, 18.34], [1.44, 8.46, 19.97], [3.76, 11.28, 21.59], [0.0, 8.46, 23.22], [3.23, 8.46, 23.22], [1.96, 8.46, 23.22], [1.44, 5.64, 24.86], [3.75, 8.44, 26.52], [0.02, 5.63, 28.13], [3.26, 5.63, 28.15], [1.99, 5.63, 28.13], [1.49, 8.57, 29.86], [4.08, 7.48, 43.38], [0.17, 5.61, 42.14], [1.47, 7.49, 40.77], [0.17, 5.61, 39.39], [4.07, 7.49, 38.08], [0.17, 5.61, 36.74], [4.07, 7.5, 35.38], [0.17, 5.61, 34.04], [4.07, 7.46, 32.76], [4.08, 3.72, 43.38], [0.17, 1.85, 42.14], [1.47, 3.73, 40.77], [0.17, 1.85, 39.39], [4.07, 3.73, 38.08], [0.17, 1.84, 36.73], [4.07, 3.72, 35.38], [0.17, 1.85, 33.99], [4.07, 3.75, 32.76], [4.08, 11.24, 43.38], [0.17, 9.36, 42.14], [1.47, 11.25, 40.77], [0.17, 9.37, 39.39], [4.07, 11.24, 38.08], [0.17, 9.37, 36.73], [4.07, 11.24, 35.35], [0.17, 9.36, 33.98], [4.07, 11.25, 32.72], [1.48, 7.48, 43.38], [2.77, 5.61, 42.14], [4.07, 7.49, 40.77], [2.77, 5.61, 39.39], [1.47, 7.49, 38.08], [2.77, 5.61, 36.74], [1.47, 7.49, 35.37], [2.78, 5.61, 34.04], [1.47, 7.45, 32.77], [1.48, 3.72, 43.38], [2.77, 1.85, 42.14], [4.07, 3.73, 40.77], [2.77, 1.85, 39.39], [1.47, 3.73, 38.08], [2.77, 1.84, 36.73], [1.47, 3.72, 35.37], [2.77, 1.85, 33.98], [1.47, 3.76, 32.77], [1.48, 11.24, 43.38], [2.77, 9.36, 42.14], [4.07, 11.25, 40.77], [2.77, 9.37, 39.39], [1.47, 11.24, 38.08], [2.77, 9.37, 36.73], [1.47, 11.24, 35.36], [2.77, 9.36, 33.98], [1.47, 11.25, 32.74]], "largest_force_eV_per_A": 0.023}, "notes_on_the_results": {"warnings": ["The Fermi level has reached r²SCAN's own valence band, whose carriers hold it back, so the barriers are less sure. The edges are read just behind the relaxed atoms."]}, "run_times": ["structure search with the learned potential PET-MAD and D3 (104 atoms): 157 s on 16 vCPUs (AMD EPYC).", "r²SCAN+rVV10 potentials and edges of a bulk crystal in our DFT code (5 atoms): 6 s on 16 vCPUs (AMD EPYC).", "HSE06 band edges of a bulk crystal in our DFT code (5 atoms): 8 s on 16 vCPUs (AMD EPYC).", "r²SCAN+rVV10 relaxation of a slab in our DFT code, 3 runs (50 to 104 atoms): 52 to 1,618 s each on 16 vCPUs (Intel Xeon).", "r²SCAN+rVV10 single point of a slab in our DFT code, 3 runs (50 to 104 atoms): 59 to 870 s each on 16 vCPUs (Intel Xeon)."]}